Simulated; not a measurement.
{"formula": "Ag2Ru2O7", "space_group": "Fd-3m", "property": "Bader charges", "method": {"name": "r²SCAN, with Bader's analysis of the density", "program": "our DFT code", "known_error": "In our tests on over 100 crystals, our DFT code's and VASP's mean charges of an element differed by 0.01 e in the median, and by about 0.3 e at most, in perchlorates, where our DFT code's match a calculation with all the electrons."}, "notes": ["Sites are numbered by element in the order of the structure's list, and are given only where an element's atoms differ by 0.05 e or more.", "A Bader charge is not an oxidation state: in a salt it's usually smaller, and in an alloy it also counts how the atoms share the space.", "Our own script averages the atoms' charges, and gives any maximum of the density on a bond between two like atoms of a non-metal or metalloid to those atoms.", "Electrons between the atoms, as in an electride, count as an atom's unless the density has a maximum there.", "The remaining notes are on the crystal's structure and ground state.", "Without a U, r²SCAN can turn an insulating oxide or halide with moments into a metal.", "r²SCAN can give a metal moments that are too large, or that the real one lacks, and can choose the wrong order."], "caution": "The crystal's structure or ground state is in some doubt; see the notes after the results.", "values": {"mean_charges_e": {"Ag": 1.02, "Ru": 2.18, "O": -0.91}, "charges_of_unlike_sites_e": {"O1": -0.86, "O2": -0.92}, "mean_basin_volumes_Å3": {"Ag": 15.3, "Ru": 9.6, "O": 11.2}}, "structure": {"origin_choice": 2, "cell": {"a": 10.085}, "sites": [["Ag", "16c", 0, 0, 0], ["Ru", "16d", 0.5, 0.5, 0.5], ["O", "8a", 0.125, 0.125, 0.125], ["O", "48f", 0.4311, 0.125, 0.125]], "relaxed_in": "r²SCAN", "starting_structure": "a guess, made by putting other elements into another crystal's structure, and relaxing or resizing it with learned potentials"}, "ground_state": {"method": "r²SCAN", "program": "our DFT code", "energy_above_hull_meV_per_atom": 0, "magnetic_order": "ferrimagnetic"}, "notes_on_the_results": {"notes": ["The remaining notes are on the crystal's structure and ground state.", "In its magnetic order, a distortion strains the crystal by up to 0.4% and shifts atoms by up to 0.09 Å, which is averaged out in the structure that is given.", "The ground state leaves out spin–orbit coupling, which is strong on Ru, and can change or remove the moments, and with them the order and any gap."]}, "run_times": {"this_property": ["Our DFT code, r²SCAN single point with Bader charges (22 atoms, 432 k-points, spin-polarised): 82 s on 16 vCPUs (Intel Xeon)."]}}